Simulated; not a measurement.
{"formula": "Fr2ZnFe(CN)6", "space_group": "Fm-3m", "property": "effective masses", "method": {"name": "r²SCAN without spin–orbit coupling or phonons, as the bare bands' conductivity masses, averaged over each edge's carriers at 300 K", "program": "The DFT code and BoltzTraP2 26.3.1"}, "notes": ["The distance to the next band is the least at one k-point, among the states within 0.1 eV of the edge.", "Spin–orbit coupling on its heavy atoms can change the masses markedly.", "Coordinates of k are in the reciprocal axes of the conventional cell.", "The remaining notes are on the crystal's structure and ground state.", "Nearly all the compounds of Fr from which the hull is built are copies of like elements' compounds, so a missing competing phase is likelier than usual.", "The gap in r²SCAN is typically 20 to 30% too narrow, by our tests."], "caution": "Some of these results are doubtful; see the notes after them.", "structure": {"cell": {"a": 10.373}, "sites": [["Fr", "8c", 0.25, 0.25, 0.25], ["Zn", "4a", 0, 0, 0], ["Fe", "4b", 0.5, 0.5, 0.5], ["C", "24e", 0.3185, 0, 0], ["N", "24e", 0.2059, 0, 0]], "relaxed_in": "r²SCAN", "starting_structure": "a guess, made by putting other elements into another crystal's structure, with its cell estimated from like compounds, by learned potentials and a fit to DFT's volumes"}, "values": {"electron_mass_mₑ": 4.3, "electron_density_of_states_mass_mₑ": 10, "effective_density_of_conduction_states_at_300_K_per_cm3": 8.1e+20, "conduction_bottom_at": "near k = (0.33, 0, 0)", "distance_to_the_next_conduction_band_eV": 0.0, "hole_mass_mₑ": 3.5, "hole_density_of_states_mass_mₑ": 13, "effective_density_of_valence_states_at_300_K_per_cm3": 1.2e+21, "valence_top_at": "X", "distance_to_the_next_valence_band_eV": 0.0}, "ground_state": {"method": "r²SCAN", "program": "dft", "energy_above_hull_meV_per_atom": 0, "magnetic_order": "none"}, "notes_on_the_results": {"notes": ["Two bands meet at the valence top, to within 5 meV.", "HSE06 puts the conduction bottom at Γ, so the electrons' masses may differ from these."], "on_the_method": {"known_error": "We have no test on bands as narrow as its electrons' and holes', whose masses depend strongly on the functional, and whose real carriers often hop as small polarons."}}, "run_times": {"this_property": ["r²SCAN single point with band energies, 2 runs (16 atoms, 3×3×3 k-mesh): 5 s (bands at 2 k-points) and 12 s (bands at 16 k-points) on 4 vCPUs (Intel Xeon).", "r²SCAN single point with band energies, 4 runs (16 atoms, 3×3×3 k-mesh): from 10 s (bands at 96 k-points) to 26 s (bands at 320 k-points) on 16 vCPUs (Intel Xeon), summing to 75 s.", "BoltzTraP2, band interpolation and Boltzmann transport (16 atoms, 9 bands, 210 irreducible k-points): 4 s on 4 vCPUs (AMD EPYC).", "Together these used 21 vCPU-minutes."]}}